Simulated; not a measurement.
{"film": "amorphous In–Zn oxide (In:Zn = 2:1)", "defect": "an oxygen vacancy", "series": "Oxygen vacancies in amorphous In–Zn oxide (In:Zn = 2:1), from site to site", "method": "Plane-wave PAW DFT in our DFT code, at the one k-point (¼, ¼, ¼) and at the film's own fixed lattice. r²SCAN found the structures, with the middle of a smooth cutoff at 330 eV in the searches and then at 540 eV. HSE06, DD-PBE0 and HISS are single points at those structures, at 510 eV. DD-PBE0 has 1/ε∞ = 0.246 of exact exchange, by the film's calculated ε∞, and HISS is a double range-separated hybrid. An even number of electrons was relaxed without spin, and then tested for a lower magnetic state in r²SCAN, but in the hybrids only at saddles with a narrow gap. \"HSE06, relaxed\" is no single point, but has each structure converged again in HSE06. At each charge DFT relaxed starting structures about the site, and for a full shell that stayed there a learned potential proposed more. The lowest form at the site was taken, which needn't be the lowest in the cell. Where hops were searched, it then settled, step by step, into any lower minimum that it reaches with its electrons kept, either over less than 0.2 eV or, if that minimum is no hop away, by a way no higher than its lowest hop. Values are for the settled form unless they say otherwise. A vacancy lies at that O site of the perfect film which is left over when all O are matched to those by the least movement, so it can move while trapped electrons stay on some of the same metals. An ionised one often settles at another site, and its main level then includes that move. Annealing, which wasn't done, would let an ionised one find lower sites and the glass close up further about it, and so raise its levels. A hop moves an O or H by over 1.5 Å to another site, or changes what an H is bonded to. It keeps any trapped electrons at every minimum and saddle on its way, and in r²SCAN has a barrier back of at least 0.15 eV. Its barrier is r²SCAN's highest saddle over the start, with no zero-point energy or correction for images. Where it has several, those within 0.1 eV of that one were tested too, and some lower ones, as where its prefactor is large. Its rate adds the waiting time over any of them that lengthens the wait by a quarter or more in some method. An untested one may still be the slowest. A rate is along that one way, and counts no time in any minimum but the start. A hop's end may fall further. A single hop may be undone, so these aren't the activation energies of diffusion. Climbing-image nudged elastic bands (NEBs) ran towards the likeliest neighbouring minima. A saddle was sought at each hump, and any that converged was relaxed down both sides, until saddles, or NEBs with no hump, joined the two ends, or a few rounds had run. The lowest hops found are given, with each sort of end in turn. Rates are from harmonic transition-state theory with quantum modes and no thermal expansion, times Skodje and Truhlar's tunnelling factor for a parabolic barrier. A prefactor is one saddle's rate divided by exp(−barrier/kT), so it includes the zero-point energy, which the barrier leaves out. Every method's rate has r²SCAN's prefactor, in which any other mode within 15 cm⁻¹ of zero counts as 15. The modes are the whole cell's, at the lower cutoff. Structures and charges are r²SCAN's. In, Ga and Zn count as bonded to O within 2.65, 2.35 and 2.5 Å, and to H within 2.45, 2.2 and 2.25. A bond to O is broken or made if it passes that by 0.15 Å on both sides. Coordinates are in Å from the O, the vacant site, the H or the middle of two H.", "film's_making": "The film is modelled by 8 cubic, periodic and stoichiometric cells of 168 atoms, with no surface and no hydrogen of their own. A learned potential cooled each from a melt, at 30 K/ps from 1,900 to 700 K, at no pressure. Most compositions were cooled more slowly, but those like this one then tend to crystallise. r²SCAN relaxed the cells to zero pressure, though a cube keeps a shear stress of about 1 GPa, and aged them: it put a vacancy (neutral, and +2) or a proton at each O, or a hydride beside each metal atom, relaxed, undid that and relaxed again, and kept any form that was over 0.04 eV lower with no O–O or metal–metal bond. A wider search can still find lower ones. A sputtered or ALD film isn't made so, and its structure may differ.", "known_errors": "At 34 sites r²SCAN's search was repeated with twice the effort and another seed. Of their 50 lowest barriers, 37 stayed within 0.05 eV. The rest moved by a median of 24%, and three several-fold, mostly as the defect began in another form. At the full cutoff and with opposite finite differences, 12 hops' r²SCAN prefactors moved by 0.08 of a decade (root mean square; 20%), but the harmonic approximation itself wasn't tested. Converged again in cells eight times as large, in r²SCAN at the lower cutoff, 61 barriers moved by 0.10 eV (root mean square; 12% of their mean), and most where the defect rearranges the film widely. Nine more had saddles whose filled level lay over r²SCAN's conduction edge or within 0.3 eV of it, and at least four of those ionised. Even with their electrons kept at the defect, the nine fell by 25% on average (17% in HSE06 at those structures), and two by over 75%. At the same structures, 31 r²SCAN barriers differed in VASP by 0.05 eV (root mean square; 6%). Against the RPA at the same structures, 36 barriers of defects with H were on average 12% lower in r²SCAN, and 7 to 8% in HSE06 and DD-PBE0, while HISS's scattered by 12%. For 24 of bare vacancies, the root mean square difference was 5% in HSE06 and DD-PBE0, 10% in r²SCAN and 14% in HISS. ", "lab_check": "We found no measured barrier or rate that is known to be this defect's, so these values are unchecked. Models of films' anneals and transistors' drift that were built on like calculations have missed their tests against measurements.", "cell": {"atoms": "In48 Zn24 O96", "side_Å": 13.01, "film's_density_g/cm³": 6.48}, "site": "cell 6, site 158 (In3), an O that was chosen at random, apart from its cell's others", "charges": [{"charge": "+2", "start": {"vacant_O_site_in_the_perfect_film": {"its_metals_(and_how_many_O_each_has)": "In at 2.09 Å (6 O), In at 2.09 Å (5 O), In at 2.12 Å (5 O)", "Bader_charge_e": -1.28, "electron's_potential_energy_over_the_mean_at_O_eV": 0.17}}, "search": "12 relaxations at neighbouring places, 43 NEBs and 51 saddles, after pooling with another search in this cell", "hops": [{"hop": "the vacancy moves", "saddles_on_the_way": 6, "at_the_highest": "a rearrangement on the way", "film's_change": {"furthest_move": "O by 2.89 Å", "move_over_0.5_Å": "10 O, 3 Zn and 1 In", "bonds_broken": "7 In–O and 5 Zn–O", "bonds_made": "8 In–O and 4 Zn–O"}, "saddle": {"its_unstable_mode_moves_most": "O", "moving_O's_metals": "Zn at 2.02 Å (4 O), In at 2.05 Å (5 O), In at 2.10 Å (5 O)", "atoms_within_3.5_Å_of_the_moving_O_xyz": "O 0.00 0.00 0.00; Zn 0.85 -1.83 0.05; In -2.02 -0.33 0.16; In 1.80 1.02 -0.38; O 2.45 -0.95 -0.80; Zn -0.63 0.61 -2.68; O -1.52 -0.06 2.41; In 0.32 1.08 2.63; O 2.28 0.84 1.68; O -2.34 0.74 -1.66; O 1.01 1.62 -2.31; O 0.76 -2.19 1.95; O -2.36 -2.34 0.70", "imaginary_wavenumber_cm⁻¹": 92}, "end": {"metals_about_the_emptied_site": "In2Zn2"}, "end_over_the_start_eV": {"r²SCAN": 0.52, "HSE06": 0.51, "DD-PBE0": 0.51, "HISS": 0.38, "HSE06, relaxed": 0.53}, "barrier_eV": {"r²SCAN": 0.68, "HSE06": 0.72, "DD-PBE0": 0.71, "HISS": 0.65, "HSE06, relaxed": 0.72}, "barrier's_range_across_methods": {"eV": 0.07, "percent_of_their_mean": 10}, "zero-point_change_eV": 0.01, "rates": {"100 °C": {"prefactor_THz": 0.61, "log10_of_the_rate_per_second": {"r²SCAN": 2.6, "HSE06": 2.1, "DD-PBE0": 2.1, "HISS": 3.0, "HSE06, relaxed": 2.0}, "range_in_decades": 1.0}, "250 °C": {"prefactor_THz": 0.67, "log10_of_the_rate_per_second": {"r²SCAN": 5.3, "HSE06": 4.9, "DD-PBE0": 4.9, "HISS": 5.6, "HSE06, relaxed": 4.9}, "range_in_decades": 0.7}, "400 °C": {"prefactor_THz": 0.7, "log10_of_the_rate_per_second": {"r²SCAN": 6.8, "HSE06": 6.5, "DD-PBE0": 6.5, "HISS": 7.0, "HSE06, relaxed": 6.4}, "range_in_decades": 0.5}}}, {"hop": "the vacancy moves", "saddles_on_the_way": 4, "at_the_highest": "a rearrangement on the way", "film's_change": {"furthest_move": "O by 2.27 Å", "move_over_0.5_Å": "10 O, 1 Zn and 1 In", "bonds_broken": "4 In–O and 3 Zn–O", "bonds_made": "8 In–O and 3 Zn–O"}, "saddle": {"its_unstable_mode_moves_most": "O", "moving_O's_metals": "Zn at 1.96 Å (4 O), In at 2.05 Å (5 O), Zn at 2.16 Å (5 O), In at 2.34 Å (7 O)", "atoms_within_3.5_Å_of_the_moving_O_xyz": "O 0.00 0.00 0.00; Zn -1.55 -1.19 -0.08; In 0.04 2.01 -0.42; Zn 2.13 -0.31 0.21; In 0.07 -0.24 2.33; O 1.48 -1.84 1.27; O -0.50 -2.39 -1.16; O -0.07 2.26 1.67; In 0.61 -1.13 -2.50; O 2.25 1.72 -0.05; O -1.92 -1.41 1.79; O -1.23 1.96 -2.12; O 2.55 -0.89 -1.74; Zn 0.69 -3.31 0.18; O -3.20 -0.67 -1.02; O 2.02 0.53 2.78", "imaginary_wavenumber_cm⁻¹": 111}, "end": {"metals_about_the_emptied_site": "In2Zn2"}, "end_over_the_start_eV": {"r²SCAN": 0.66, "HSE06": 0.67, "DD-PBE0": 0.67, "HISS": 0.59, "HSE06, relaxed": 0.68}, "barrier_eV": {"r²SCAN": 0.97, "HSE06": 1.05, "DD-PBE0": 1.05, "HISS": 1.08, "HSE06, relaxed": 1.08}, "barrier's_range_across_methods": {"eV": 0.11, "percent_of_their_mean": 11}, "zero-point_change_eV": -0.01, "other_saddles_that_slow_it": [{"over_r²SCAN's_highest_eV": {"r²SCAN": -0.08, "HSE06": -0.19, "DD-PBE0": -0.19, "HISS": -0.31}, "imaginary_wavenumber_cm⁻¹": 54, "zero-point_change_eV": 0.02, "prefactor_THz": {"100 °C": 0.057, "250 °C": 0.062, "400 °C": 0.064}}], "rates": {"100 °C": {"prefactor_THz": 0.19, "log10_of_the_rate_per_second": {"r²SCAN": -1.9, "HSE06": -2.9, "DD-PBE0": -2.9, "HISS": -3.3, "HSE06, relaxed": -3.3}, "range_in_decades": 1.4}, "250 °C": {"prefactor_THz": 0.18, "log10_of_the_rate_per_second": {"r²SCAN": 1.8, "HSE06": 1.1, "DD-PBE0": 1.1, "HISS": 0.9, "HSE06, relaxed": 0.8}, "range_in_decades": 0.9}, "400 °C": {"prefactor_THz": 0.18, "log10_of_the_rate_per_second": {"r²SCAN": 3.8, "HSE06": 3.4, "DD-PBE0": 3.3, "HISS": 3.2, "HSE06, relaxed": 3.1}, "range_in_decades": 0.6}}, "notes": ["Its rates count the other saddle given too, while the barrier and the prefactor beside them are those of r²SCAN's highest alone. A height over it is from single points at both saddles, as the search left them, with spin tested only at a narrow gap. Relaxed HSE06 takes HSE06's."]}, {"hop": "the vacancy moves", "saddles_on_the_way": 3, "film's_change": {"furthest_move": "O by 1.77 Å", "move_over_0.5_Å": "10 O, 3 Zn and 3 In", "bonds_broken": "5 In–O and 4 Zn–O", "bonds_made": "7 In–O and 4 Zn–O"}, "saddle": {"its_unstable_mode_moves_most": "O", "moving_O's_metals": "In at 2.07 Å (5 O), In at 2.09 Å (5 O), In at 2.62 Å (6 O)", "atoms_within_3.5_Å_of_the_moving_O_xyz": "O 0.00 0.00 0.00; In -1.29 -1.16 -1.13; In 1.27 0.71 1.49; In -2.09 1.04 1.19; O -0.31 2.27 1.35; In 2.42 0.40 -1.48; O -3.01 -0.19 -0.52; O 3.09 0.18 0.48; O 0.05 -2.37 -2.20; O -1.58 -0.04 -2.93; O 1.35 -2.99 0.70; Zn -0.95 3.28 -0.28; O 1.88 -0.79 2.81; Zn 1.67 -2.83 -1.17", "imaginary_wavenumber_cm⁻¹": 172}, "end": {"metals_about_the_emptied_site": "In3Zn"}, "end_over_the_start_eV": {"r²SCAN": 0.68, "HSE06": 0.7, "DD-PBE0": 0.71, "HISS": 0.64, "HSE06, relaxed": 0.73}, "barrier_eV": {"r²SCAN": 1.12, "HSE06": 1.17, "DD-PBE0": 1.17, "HISS": 1.15, "HSE06, relaxed": 1.2}, "barrier's_range_across_methods": {"eV": 0.08, "percent_of_their_mean": 7}, "zero-point_change_eV": 0.01, "rates": {"100 °C": {"prefactor_THz": 0.11, "log10_of_the_rate_per_second": {"r²SCAN": -4.0, "HSE06": -4.7, "DD-PBE0": -4.8, "HISS": -4.5, "HSE06, relaxed": -5.1}, "range_in_decades": 1.0}, "250 °C": {"prefactor_THz": 0.12, "log10_of_the_rate_per_second": {"r²SCAN": 0.3, "HSE06": -0.2, "DD-PBE0": -0.2, "HISS": 0.0, "HSE06, relaxed": -0.4}, "range_in_decades": 0.7}, "400 °C": {"prefactor_THz": 0.12, "log10_of_the_rate_per_second": {"r²SCAN": 2.7, "HSE06": 2.3, "DD-PBE0": 2.3, "HISS": 2.5, "HSE06, relaxed": 2.1}, "range_in_decades": 0.6}}}]}, {"charge": "0", "start": {"vacant_O_site_in_the_perfect_film": {"its_metals_(and_how_many_O_each_has)": "In at 2.09 Å (6 O), In at 2.09 Å (5 O), In at 2.12 Å (5 O)", "Bader_charge_e": -1.28, "electron's_potential_energy_over_the_mean_at_O_eV": 0.17}, "trapped_electrons": {"of_the_highest_filled_level": "In with 4 O has 17% (and gains 0.54 e), In with 4 O has 17% (and gains 0.54 e)", "closest_of_those_metals": "In–In at 2.78 Å, against 3.27 in the perfect film"}}, "search": "13 relaxations at neighbouring places, 11 NEBs and 13 saddles", "ionising": "It can give electrons to the conduction band. In r²SCAN the lowest such way found has its top 0.07 eV over the start. That is only an upper bound, and has no rate, since the band lies well over its true edge at this k-point. That way is lower than any hop that was found at this charge, so in r²SCAN it would probably ionise first.", "hops": [{"hop": "the vacancy moves", "saddles_on_the_way": 1, "at_the_highest": "a rearrangement on the way", "film's_change": {"furthest_move": "O by 2.84 Å", "move_over_0.5_Å": "4 O, 1 Zn and 1 In", "bonds_broken": "2 In–O and 3 Zn–O", "bonds_made": "3 In–O"}, "saddle": {"its_unstable_mode_moves_most": "O", "moving_O's_metals": "In at 2.06 Å (4 O), In at 2.17 Å (6 O), Zn at 2.18 Å (4 O)", "atoms_within_3.5_Å_of_the_moving_O_xyz": "O 0.00 0.00 0.00; In 2.02 0.27 -0.23; In -1.71 -1.26 0.48; Zn -0.44 -0.94 -1.91; O -2.29 -0.30 -1.49; O -0.53 -2.62 -0.69; In 0.63 0.27 2.78; O -1.18 -0.96 2.60; O 2.54 -0.04 1.83; O 2.59 -1.70 -0.59; Zn 1.19 -2.93 0.21; O -0.84 1.90 2.61", "imaginary_wavenumber_cm⁻¹": 109}, "end": {"trapped_electrons": {"of_the_highest_filled_level": "In with 4 O has 19% (and gains 0.58 e), In with 4 O has 11% (and gains 0.37 e)", "closest_of_those_metals": "In–In at 3.07 Å, against 3.45 in the perfect film"}, "metals_about_the_emptied_site": "In2Zn"}, "end_over_the_start_eV": {"r²SCAN": 0.67, "HSE06": 0.77, "DD-PBE0": 0.79, "HISS": 0.81, "HSE06, relaxed": 0.79}, "barrier_eV": {"r²SCAN": 1.21, "HSE06": 1.32, "DD-PBE0": 1.34, "HISS": 1.45, "HSE06, relaxed": 1.32}, "barrier's_range_across_methods": {"eV": 0.24, "percent_of_their_mean": 18}, "zero-point_change_eV": 0.01, "rates": {"100 °C": {"prefactor_THz": 1.5, "log10_of_the_rate_per_second": {"DD-PBE0": -6.0, "HISS": -7.5, "HSE06, relaxed": -5.7}, "range_in_decades": 1.8}, "250 °C": {"prefactor_THz": 1.6, "log10_of_the_rate_per_second": {"DD-PBE0": -0.7, "HISS": -1.8, "HSE06, relaxed": -0.6}, "range_in_decades": 1.3}, "400 °C": {"prefactor_THz": 1.6, "log10_of_the_rate_per_second": {"DD-PBE0": 2.2, "HISS": 1.3, "HSE06, relaxed": 2.3}, "range_in_decades": 1.0}}, "notes": ["At the saddle, in r²SCAN and HSE06, the highest filled level lies over the conduction edge or within 0.3 eV of it, so in a larger cell the band may take its electrons.", "At the end, in r²SCAN and HSE06, the highest filled level lies over the conduction edge or within 0.3 eV of it, so in a larger cell the band may take its electrons."]}]}], "note_on_the_runs": "A run of rough relaxations has up to four, with the time of all and the steps of the longest.", "run_times": ["rough r²SCAN relaxations of a search, in our DFT code, 7 runs (167 atoms): 70 to 703 s each on 4 vCPUs (AMD EPYC).", "rough r²SCAN bands, with their saddles and descents, in our DFT code, 54 runs (167 atoms): 64 to 1,100 s each on 8 vCPUs (AMD EPYC, AMD EPYC 9755, Intel Xeon).", "a rough r²SCAN saddle and its descents, in our DFT code, 4 runs (167 atoms): 313 to 520 s each on 4 vCPUs (AMD EPYC, AMD EPYC 9755).", "r²SCAN saddle search and single point, in our DFT code, 5 runs (167 atoms): 259 to 380 s each on 8 vCPUs (AMD EPYC, AMD EPYC 9755, Intel Xeon).", "single points in HSE06, DD-PBE0, HISS, with the search for lower states, in our DFT code, 5 runs (167 atoms): 45 to 131 s each on one H100.", "HSE06 saddle search and single point, in our DFT code, 2 runs (167 atoms): 29 to 46 s each on one H100.", "r²SCAN relaxation and single point, in our DFT code, 4 runs (167 atoms): 170 to 354 s each on 8 vCPUs (AMD EPYC, AMD EPYC 9755, Intel Xeon).", "HSE06 relaxation and single point, in our DFT code, 3 runs (167 atoms): 21 to 27 s each on one H100.", "the whole cell's rough r²SCAN force constants, by finite differences, in our DFT code, 5 runs (167 atoms): 184 to 207 s each on one H100.", "HSE06 saddle search and single point, in our DFT code, 2 runs (167 atoms): 27 to 28 s each on one H200.", "single points in HSE06, DD-PBE0, HISS, with the search for lower states, in our DFT code, 3 runs (167 atoms): 36 to 45 s each on one H200.", "HSE06 relaxation and single point, in our DFT code (167 atoms): 19 s on one H200.", "the whole cell's rough r²SCAN force constants, by finite differences, in our DFT code, 2 runs (167 atoms): 189 to 208 s each on one H200.", "single points in r²SCAN, HSE06, DD-PBE0, HISS, with the search for lower states, in our DFT code, 2 runs (167 atoms): 39 to 48 s each on one H100."]}